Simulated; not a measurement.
{"material": "Pbca ZnAs(001) on Fm-3m LiH(100)", "family": "junctions of semiconductors and insulators", "design": {"substrate": "LiH", "film": "ZnAs", "fit": 1}, "method": "One abrupt interface between two stoichiometric slabs in vacuum, at 0 K, with the film strained to the substrate. Indices are on the axes of each space group's standard setting. Each crystal was relaxed beforehand in r²SCAN+rVV10 in VASP. The learned potential PET-MAD ranked its faces and endings, and with D3 chose the arrangement, and but for magnetic metals and some other magnets set the film's thinning and inner displacements and each slab's far face, which DFT holds as they are. r²SCAN+rVV10 in our DFT code (PAW, 480 eV, dipole correction) relaxed up to 6 Å on each side of the interface, and the same atoms of each slab alone, for up to three pairs of endings. The values are those of the pair with the highest work of separation less the cost of its two cuts, which is the potential's less what the bare slabs gain in DFT. Band edges are those of the unstrained bulk crystals in HSE06, plus any spin–orbit shift, lined up by the atoms' potentials in each slab's middle, and followed to the interface along any field there. The spin–orbit shifts of ZnAs are from r²SCAN in VASP.", "check_against_measurements": {"summary": "The valence offsets were compared with published measurements on 103 pairs, whatever face was measured, and the conduction offsets on 40, many of them derived from measured gaps. They were 0.91 and 0.93 eV off (root mean square). Half of the valence offsets were within 0.38 eV, but 19 missed by over 1 eV, and the worst by 3.9 eV. Sorted afterwards, those with a face that is said to be made neutral by a partly filled plane, or with a warning of a field, did no better than predicting no change, and those with a gap of over 6 eV were about 1.2 eV off. The work and the dipole are unchecked. About a fifth of the library was added after this comparison: most of its magnets, ordered alloys and semimetals, every crystal of over 24 atoms, and those with Pr, Nd or a noble gas.", "properties": {"valence offset": {"bar": "missed, with a mean error in a change of 0.92 eV, against a bar of 0.35 and 1.76 for predicting no change", "least_change_taken_as_resolved": "0.95 eV"}, "conduction offset": {"bar": "missed, with a mean error in a change of 0.70 eV, against a bar of 0.35 and 1.42 for predicting no change", "least_change_taken_as_resolved": "0.95 eV"}}}, "known_limit": "Our DFT code often warns that a k-mesh, which is shifted off Γ, lacks the crystal's symmetry. For 107 bulk crystals with that warning, the HSE06 gaps were within 0.1 eV of VASP's. Its effect on the slabs is untested.", "warnings": ["Nothing tests how far the two crystals would react in time, or whether this interface could be grown. Other faces, endings or oxygen contents can give very different values."], "caution": "Some of these results are doubtful; see the notes after them.", "substrate": {"formula": "LiH", "space_group": "Fm-3m", "lattice_lengths_A": [3.991, 3.991, 3.991], "face": "(100)", "cells_in_the_ending": 1, "outer_planes_before_relaxing": "LiH, LiH at 2.0 Å", "on_the_relaxed_bare_face": "each element's outermost atom lies at a depth of 0.0 Å for H and 0.1 Å for Li", "hse06_gap_eV": 3.96, "r2scan_rvv10_gap_without_spin_orbit_coupling_eV": 3.59, "spin_orbit_coupling_included": false, "bare_ionisation_energy_eV": 5.19, "bare_electron_affinity_eV": 1.23}, "film": {"formula": "ZnAs", "space_group": "Pbca", "lattice_lengths_A": [5.661, 7.215, 7.531], "face": "(001)", "cells_in_the_ending": 1, "outer_planes_before_relaxing": "Zn₂As₂, Zn₂As₂ at 1.9 Å", "on_the_relaxed_bare_face": "each element's outermost atom lies at a depth of 0.0 Å for As and 0.5 Å for Zn", "note": "The lattice lengths are the unstrained crystal's, and the bare levels the strained film's.", "hse06_gap_eV": 0.91, "r2scan_rvv10_gap_without_spin_orbit_coupling_eV": 0.78, "spin_orbit_coupling_included": true, "bare_ionisation_energy_eV": 4.81, "bare_electron_affinity_eV": 3.9}, "fit": "2 cells of ZnAs(001) on 10 of LiH(100), with [100] along [011], in 79.6 Å² and 276 atoms; the film is strained by −0.3% and −2.2% in the plane and +0.9% along its normal", "values": {"valence_offset_eV": 1.92, "conduction_offset_eV": -1.13, "work_of_separation_J_per_m2": 0.44, "shortest_distance_across_A": 1.67, "interface_dipole_eV": 1.54, "alignment": "straddling (type I), with the lower conduction edge in ZnAs and the higher valence edge in ZnAs"}, "standard_errors": {}, "definitions": {"valence_offset_eV": "The film's valence edge less the substrate's.", "conduction_offset_eV": "The film's conduction edge less the substrate's.", "work_of_separation_J_per_m2": "The energy to part the interface into two relaxed slabs, with the film still strained.", "shortest_distance_across_A": "The shortest distance between an atom of the substrate and one of the film.", "interface_dipole_eV": "How far joining raises the film's levels against the substrate's, from where a common vacuum level puts them."}, "search": ["the learned potential PET-MAD, with D3's dispersion, relaxed 32 placings, and has a work of separation of 0.59 J/m² for this one", "LiH ends, before relaxing and in one cell of its face, in LiH, LiH at 2.0 Å", "ZnAs ends, before relaxing and in one cell of its face, in Zn₂As₂, Zn₂As₂ at 1.9 Å"], "other_endings": [], "bonding": "shortest distance across 1.67 Å (Zn–H, the film's atom first); contacts within 1.17 times their covalent radii and 0.7 Å of both atoms' shortest: Zn–H 2.5 per nm² at 1.67–1.71 Å, As–Li 3.8 per nm² at 2.65–2.85 Å", "structure": {"cell_A": [[5.644, 0.0, 0.0], [0.0, 14.11, 0.0], [0.0, 0.0, 53.76]], "symbols": "Li H Li H Li H Li H Li H Li H Li H Li H Li H Li H Li H Li H Li H Li H Li H Li H Li H Li H Li H Li H Li H Li H Li H Li H Li H Li H Li H Li H Li H Li H Li H Li H Li H Li H Li H Li H Li H Li H Li H Li H Li H Li H Li H Li H Li H Li H Li H Li H Li H Li H Li H Li H Li H Li H Li H Li H Li H Li H Li H Li H Li H Li H Li H Li H Li H Li H Li H Li H Li H Li H Li H Li H Li H Li H Li H Li H Li H Li H Li H Li H Li H Li H Li H Li H Li H Li H Li H Li H Li H Li H Zn Zn As As As As Zn Zn Zn Zn As As As As Zn Zn Zn Zn As As As As Zn Zn Zn Zn As As As As Zn Zn Zn Zn As As As As Zn Zn Zn Zn As As As As Zn Zn Zn Zn As As As As Zn Zn Zn Zn As As As As Zn Zn Zn Zn As As As As Zn Zn Zn Zn As As As As Zn Zn Zn Zn As As As As Zn Zn Zn Zn As As As As Zn Zn", "substrate_atoms": 180, "positions_from_the_learned_potential_A": [[5.64, 14.11, 7.35], [1.41, 1.41, 7.28], [1.41, 1.41, 9.27], [0.0, 0.0, 9.27], [2.82, 2.82, 11.25], [1.41, 1.41, 11.25], [1.41, 1.41, 13.24], [-0.0, 2.82, 13.24], [0.0, 0.0, 15.24], [1.41, 1.41, 15.24], [1.41, 1.41, 17.23], [2.82, -0.0, 17.23], [0.0, 14.11, 19.21], [1.41, 1.39, 19.17], [1.41, 1.41, 21.03], [0.05, 0.03, 21.22], [5.54, 0.04, 23.36], [1.27, 1.59, 24.0], [5.64, 2.82, 7.35], [1.41, 4.23, 7.28], [1.41, 4.23, 9.27], [0.0, 2.82, 9.27], [2.82, 5.64, 11.25], [1.41, 4.23, 11.25], [1.41, 4.23, 13.24], [5.64, 5.64, 13.24], [-0.0, 2.82, 15.24], [1.41, 4.23, 15.24], [1.41, 4.23, 17.23], [2.82, 2.82, 17.23], [5.64, 2.83, 19.18], [1.41, 4.22, 19.16], [1.4, 4.22, 21.14], [0.03, 2.79, 21.13], [5.56, 2.96, 23.15], [1.46, 4.19, 22.99], [5.64, 5.64, 7.35], [1.41, 7.06, 7.28], [1.41, 7.06, 9.27], [0.0, 5.64, 9.27], [2.82, 8.47, 11.25], [1.41, 7.06, 11.25], [1.41, 7.06, 13.24], [-0.0, 8.47, 13.24], [-0.0, 5.64, 15.24], [1.41, 7.06, 15.24], [1.41, 7.06, 17.23], [2.82, 5.64, 17.23], [0.0, 5.65, 19.19], [1.41, 7.07, 19.18], [1.41, 7.04, 21.22], [0.01, 5.62, 21.09], [5.64, 5.58, 23.29], [1.43, 6.93, 23.13], [5.64, 8.46, 7.35], [1.41, 9.88, 7.28], [1.41, 9.88, 9.27], [0.0, 8.47, 9.27], [2.82, 11.29, 11.25], [1.41, 9.88, 11.25], [1.41, 9.88, 13.24], [5.64, 11.29, 13.24], [-0.0, 8.47, 15.24], [1.41, 9.88, 15.24], [1.41, 9.88, 17.23], [2.82, 8.47, 17.23], [5.63, 8.47, 19.21], [1.41, 9.89, 19.21], [1.42, 9.86, 21.09], [0.03, 8.49, 21.21], [5.54, 8.3, 23.23], [1.38, 9.38, 24.01], [5.64, 11.29, 7.35], [1.41, 12.7, 7.28], [1.41, 12.7, 9.27], [0.0, 11.29, 9.27], [2.82, -0.0, 11.25], [1.41, 12.7, 11.25], [1.41, 12.7, 13.24], [0.0, -0.0, 13.24], [-0.0, 11.29, 15.24], [1.41, 12.7, 15.24], [1.41, 12.7, 17.23], [2.82, 11.29, 17.23], [5.64, 11.3, 19.23], [1.41, 12.69, 19.21], [1.42, 12.73, 21.28], [0.05, 11.28, 21.25], [5.55, 11.41, 23.32], [1.47, 12.73, 23.24], [2.82, 14.11, 7.35], [4.23, 1.41, 7.28], [4.23, 1.41, 9.27], [2.82, 0.0, 9.27], [5.64, 2.82, 11.25], [4.23, 1.41, 11.25], [4.23, 1.41, 13.24], [2.82, 2.82, 13.24], [2.82, -0.0, 15.24], [4.23, 1.41, 15.24], [4.23, 1.41, 17.23], [5.64, -0.0, 17.23], [2.82, 14.09, 19.21], [4.24, 1.4, 19.18], [4.22, 1.42, 21.17], [2.79, 0.02, 21.18], [2.94, 0.04, 23.38], [4.19, 1.49, 22.95], [2.82, 2.82, 7.35], [4.23, 4.23, 7.28], [4.23, 4.23, 9.27], [2.82, 2.82, 9.27], [5.64, 5.64, 11.25], [4.23, 4.23, 11.25], [4.23, 4.23, 13.24], [2.82, 5.64, 13.24], [2.82, 2.82, 15.24], [4.23, 4.23, 15.24], [4.23, 4.23, 17.23], [5.64, 2.82, 17.23], [2.83, 2.83, 19.18], [4.23, 4.22, 19.17], [4.24, 4.26, 21.12], [2.78, 2.79, 21.12], [2.87, 2.91, 23.14], [4.18, 4.23, 22.98], [2.82, 5.64, 7.35], [4.23, 7.06, 7.28], [4.23, 7.06, 9.27], [2.82, 5.64, 9.27], [5.64, 8.47, 11.25], [4.23, 7.06, 11.25], [4.23, 7.06, 13.24], [2.82, 8.47, 13.24], [2.82, 5.64, 15.24], [4.23, 7.06, 15.24], [4.23, 7.06, 17.23], [5.64, 5.64, 17.23], [2.8, 5.65, 19.19], [4.24, 7.07, 19.18], [4.24, 7.02, 21.16], [2.82, 5.63, 21.08], [2.82, 5.6, 22.99], [4.25, 6.93, 22.96], [2.82, 8.46, 7.35], [4.23, 9.88, 7.28], [4.23, 9.88, 9.27], [2.82, 8.47, 9.27], [5.64, 11.29, 11.25], [4.23, 9.88, 11.25], [4.23, 9.88, 13.24], [2.82, 11.29, 13.24], [2.82, 8.47, 15.24], [4.23, 9.88, 15.24], [4.23, 9.88, 17.23], [5.64, 8.47, 17.23], [2.82, 8.46, 19.23], [4.24, 9.89, 19.22], [4.22, 9.86, 21.27], [2.79, 8.49, 21.19], [2.9, 8.26, 23.42], [4.2, 9.93, 23.13], [2.82, 11.29, 7.35], [4.23, 12.7, 7.28], [4.23, 12.7, 9.27], [2.82, 11.29, 9.27], [5.64, -0.0, 11.25], [4.23, 12.7, 11.25], [4.23, 12.7, 13.24], [2.82, -0.0, 13.24], [2.82, 11.29, 15.24], [4.23, 12.7, 15.24], [4.23, 12.7, 17.23], [5.64, 11.29, 17.23], [2.82, 11.29, 19.23], [4.24, 12.7, 19.23], [4.24, 12.74, 21.22], [2.79, 11.28, 21.24], [2.93, 11.38, 23.21], [4.22, 12.77, 23.08], [0.67, 5.88, 45.93], [3.41, 9.4, 45.94], [1.39, 8.04, 46.48], [2.69, 11.57, 46.48], [5.53, 8.95, 44.79], [4.19, 5.42, 44.78], [1.15, 10.96, 44.48], [2.93, 7.44, 44.47], [3.75, 11.09, 42.8], [0.34, 7.57, 42.8], [2.66, 8.91, 42.51], [1.42, 5.38, 42.51], [4.23, 7.86, 41.0], [5.5, 11.39, 41.0], [3.22, 5.66, 40.76], [0.86, 9.19, 40.76], [0.4, 5.66, 38.99], [3.68, 9.2, 38.99], [1.41, 7.86, 38.74], [2.68, 11.4, 38.74], [5.5, 8.9, 37.21], [4.23, 5.37, 37.2], [0.87, 11.09, 36.96], [3.22, 7.57, 36.95], [3.69, 11.09, 35.19], [0.4, 7.57, 35.19], [2.67, 8.89, 34.94], [1.41, 5.37, 34.94], [4.23, 7.86, 33.41], [5.5, 11.39, 33.4], [3.22, 5.66, 33.16], [0.86, 9.19, 33.16], [0.4, 5.66, 31.39], [3.68, 9.2, 31.39], [1.41, 7.86, 31.14], [2.68, 11.4, 31.14], [5.49, 8.88, 29.59], [4.24, 5.38, 29.62], [0.91, 11.06, 29.37], [3.19, 7.56, 29.36], [3.96, 10.86, 27.83], [0.36, 7.54, 27.57], [2.7, 8.91, 27.32], [1.41, 5.36, 27.3], [4.3, 7.96, 25.76], [5.43, 11.44, 25.9], [3.52, 5.78, 26.16], [0.89, 9.33, 25.63], [0.67, 12.93, 45.93], [3.41, 2.35, 45.94], [1.39, 0.99, 46.48], [2.69, 4.52, 46.48], [5.53, 1.89, 44.79], [4.19, 12.48, 44.78], [1.15, 3.9, 44.48], [2.93, 0.38, 44.47], [3.75, 4.03, 42.8], [0.34, 0.51, 42.8], [2.66, 1.86, 42.51], [1.42, 12.44, 42.51], [4.23, 0.81, 41.0], [5.5, 4.34, 41.0], [3.22, 12.72, 40.76], [0.86, 2.14, 40.76], [0.4, 12.72, 38.99], [3.68, 2.14, 38.99], [1.41, 0.81, 38.74], [2.68, 4.34, 38.74], [5.5, 1.84, 37.21], [4.23, 12.42, 37.2], [0.87, 4.04, 36.96], [3.22, 0.51, 36.95], [3.69, 4.03, 35.19], [0.4, 0.51, 35.19], [2.67, 1.84, 34.94], [1.41, 12.42, 34.94], [4.23, 0.81, 33.41], [5.5, 4.34, 33.4], [3.22, 12.72, 33.16], [0.86, 2.14, 33.16], [0.4, 12.72, 31.39], [3.68, 2.14, 31.39], [1.41, 0.81, 31.14], [2.68, 4.34, 31.14], [5.49, 1.88, 29.63], [4.24, 12.46, 29.65], [0.93, 4.06, 29.34], [3.17, 0.54, 29.35], [3.92, 3.86, 27.71], [0.25, 0.48, 27.67], [2.64, 1.87, 27.31], [1.35, 12.47, 27.42], [4.23, 0.84, 25.82], [5.5, 4.33, 25.75], [3.44, 12.8, 26.3], [0.8, 2.07, 25.6]], "relaxed_positions_A": [[5.64, 14.11, 7.35], [1.41, 1.41, 7.28], [1.41, 1.41, 9.27], [0.0, 0.0, 9.27], [2.82, 2.82, 11.25], [1.41, 1.41, 11.25], [1.41, 1.41, 13.24], [0.0, 2.82, 13.24], [0.0, 0.0, 15.24], [1.41, 1.41, 15.24], [1.41, 1.41, 17.23], [2.82, 0.0, 17.23], [-0.0, 14.1, 19.21], [1.41, 1.4, 19.19], [1.41, 1.41, 21.03], [0.04, 0.03, 21.26], [5.55, 0.03, 23.35], [1.27, 1.6, 24.16], [5.64, 2.82, 7.35], [1.41, 4.23, 7.28], [1.41, 4.23, 9.27], [0.0, 2.82, 9.27], [2.82, 5.64, 11.25], [1.41, 4.23, 11.25], [1.41, 4.23, 13.24], [5.64, 5.64, 13.24], [0.0, 2.82, 15.24], [1.41, 4.23, 15.24], [1.41, 4.23, 17.23], [2.82, 2.82, 17.23], [5.63, 2.83, 19.19], [1.41, 4.22, 19.19], [1.4, 4.22, 21.17], [0.03, 2.79, 21.18], [5.57, 2.94, 23.18], [1.44, 4.17, 23.07], [5.64, 5.64, 7.35], [1.41, 7.06, 7.28], [1.41, 7.06, 9.27], [0.0, 5.64, 9.27], [2.82, 8.47, 11.25], [1.41, 7.06, 11.25], [1.41, 7.06, 13.24], [0.0, 8.47, 13.24], [0.0, 5.64, 15.24], [1.41, 7.06, 15.24], [1.41, 7.06, 17.23], [2.82, 5.64, 17.23], [0.01, 5.65, 19.21], [1.41, 7.07, 19.22], [1.41, 7.04, 21.24], [0.0, 5.62, 21.15], [5.65, 5.58, 23.3], [1.43, 6.94, 23.19], [5.64, 8.46, 7.35], [1.41, 9.88, 7.28], [1.41, 9.88, 9.27], [0.0, 8.47, 9.27], [2.82, 11.29, 11.25], [1.41, 9.88, 11.25], [1.41, 9.88, 13.24], [5.64, 11.29, 13.24], [0.0, 8.47, 15.24], [1.41, 9.88, 15.24], [1.41, 9.88, 17.23], [2.82, 8.47, 17.23], [5.63, 8.46, 19.22], [1.41, 9.89, 19.23], [1.41, 9.86, 21.1], [0.03, 8.49, 21.27], [5.57, 8.29, 23.26], [1.37, 9.38, 24.16], [5.64, 11.29, 7.35], [1.41, 12.7, 7.28], [1.41, 12.7, 9.27], [0.0, 11.29, 9.27], [2.82, 0.0, 11.25], [1.41, 12.7, 11.25], [1.41, 12.7, 13.24], [0.0, 0.0, 13.24], [0.0, 11.29, 15.24], [1.41, 12.7, 15.24], [1.41, 12.7, 17.23], [2.82, 11.29, 17.23], [5.64, 11.29, 19.24], [1.41, 12.69, 19.24], [1.42, 12.72, 21.3], [0.04, 11.28, 21.3], [5.55, 11.41, 23.38], [1.46, 12.73, 23.31], [2.82, 14.11, 7.35], [4.23, 1.41, 7.28], [4.23, 1.41, 9.27], [2.82, 0.0, 9.27], [5.64, 2.82, 11.25], [4.23, 1.41, 11.25], [4.23, 1.41, 13.24], [2.82, 2.82, 13.24], [2.82, 0.0, 15.24], [4.23, 1.41, 15.24], [4.23, 1.41, 17.23], [5.64, 0.0, 17.23], [2.83, 14.1, 19.21], [4.23, 1.4, 19.21], [4.22, 1.42, 21.2], [2.79, 0.03, 21.24], [2.94, 0.02, 23.37], [4.21, 1.47, 23.02], [2.82, 2.82, 7.35], [4.23, 4.23, 7.28], [4.23, 4.23, 9.27], [2.82, 2.82, 9.27], [5.64, 5.64, 11.25], [4.23, 4.23, 11.25], [4.23, 4.23, 13.24], [2.82, 5.64, 13.24], [2.82, 2.82, 15.24], [4.23, 4.23, 15.24], [4.23, 4.23, 17.23], [5.64, 2.82, 17.23], [2.83, 2.83, 19.19], [4.23, 4.22, 19.2], [4.24, 4.25, 21.16], [2.78, 2.78, 21.18], [2.88, 2.91, 23.17], [4.19, 4.21, 23.07], [2.82, 5.64, 7.35], [4.23, 7.06, 7.28], [4.23, 7.06, 9.27], [2.82, 5.64, 9.27], [5.64, 8.47, 11.25], [4.23, 7.06, 11.25], [4.23, 7.06, 13.24], [2.82, 8.47, 13.24], [2.82, 5.64, 15.24], [4.23, 7.06, 15.24], [4.23, 7.06, 17.23], [5.64, 5.64, 17.23], [2.81, 5.65, 19.21], [4.23, 7.07, 19.21], [4.24, 7.02, 21.19], [2.82, 5.63, 21.14], [2.82, 5.6, 23.05], [4.25, 6.94, 23.04], [2.82, 8.46, 7.35], [4.23, 9.88, 7.28], [4.23, 9.88, 9.27], [2.82, 8.47, 9.27], [5.64, 11.29, 11.25], [4.23, 9.88, 11.25], [4.23, 9.88, 13.24], [2.82, 11.29, 13.24], [2.82, 8.47, 15.24], [4.23, 9.88, 15.24], [4.23, 9.88, 17.23], [5.64, 8.47, 17.23], [2.83, 8.46, 19.23], [4.23, 9.89, 19.25], [4.23, 9.86, 21.31], [2.79, 8.49, 21.25], [2.91, 8.27, 23.44], [4.2, 9.92, 23.21], [2.82, 11.29, 7.35], [4.23, 12.7, 7.28], [4.23, 12.7, 9.27], [2.82, 11.29, 9.27], [5.64, 0.0, 11.25], [4.23, 12.7, 11.25], [4.23, 12.7, 13.24], [2.82, 0.0, 13.24], [2.82, 11.29, 15.24], [4.23, 12.7, 15.24], [4.23, 12.7, 17.23], [5.64, 11.29, 17.23], [2.83, 11.29, 19.23], [4.24, 12.7, 19.25], [4.25, 12.73, 21.24], [2.79, 11.28, 21.29], [2.93, 11.38, 23.24], [4.22, 12.77, 23.15], [0.67, 5.87, 46.06], [3.41, 9.39, 46.07], [1.39, 8.03, 46.61], [2.69, 11.56, 46.61], [5.53, 8.94, 44.92], [4.19, 5.41, 44.91], [1.15, 10.95, 44.61], [2.93, 7.42, 44.6], [3.75, 11.08, 42.93], [0.34, 7.55, 42.93], [2.66, 8.9, 42.64], [1.42, 5.37, 42.64], [4.23, 7.85, 41.13], [5.5, 11.38, 41.13], [3.22, 5.65, 40.89], [0.86, 9.18, 40.89], [0.4, 5.65, 39.12], [3.68, 9.18, 39.12], [1.41, 7.85, 38.87], [2.68, 11.38, 38.87], [5.5, 8.88, 37.34], [4.23, 5.36, 37.33], [0.87, 11.08, 37.09], [3.22, 7.56, 37.08], [3.69, 11.08, 35.32], [0.4, 7.55, 35.32], [2.67, 8.88, 35.07], [1.41, 5.35, 35.07], [4.23, 7.85, 33.54], [5.5, 11.38, 33.53], [3.22, 5.65, 33.29], [0.86, 9.18, 33.29], [0.4, 5.65, 31.52], [3.68, 9.18, 31.52], [1.41, 7.85, 31.27], [2.68, 11.38, 31.27], [5.49, 8.9, 29.73], [4.24, 5.39, 29.76], [0.93, 11.08, 29.47], [3.18, 7.57, 29.45], [3.96, 10.88, 27.94], [0.33, 7.55, 27.69], [2.67, 8.93, 27.45], [1.41, 5.38, 27.46], [4.28, 7.98, 25.88], [5.43, 11.44, 26.03], [3.55, 5.79, 26.33], [0.84, 9.31, 25.74], [0.67, 12.92, 46.06], [3.41, 2.34, 46.07], [1.39, 0.98, 46.61], [2.69, 4.51, 46.61], [5.53, 1.88, 44.92], [4.19, 12.46, 44.91], [1.15, 3.89, 44.61], [2.93, 0.37, 44.6], [3.75, 4.02, 42.93], [0.34, 0.5, 42.93], [2.66, 1.84, 42.64], [1.42, 12.43, 42.64], [4.23, 0.79, 41.13], [5.5, 4.32, 41.13], [3.22, 12.7, 40.89], [0.86, 2.12, 40.89], [0.4, 12.71, 39.12], [3.68, 2.13, 39.12], [1.41, 0.8, 38.87], [2.68, 4.33, 38.87], [5.5, 1.83, 37.34], [4.23, 12.41, 37.33], [0.87, 4.02, 37.09], [3.22, 0.5, 37.08], [3.69, 4.02, 35.32], [0.4, 0.5, 35.32], [2.67, 1.82, 35.07], [1.41, 12.41, 35.07], [4.23, 0.79, 33.54], [5.5, 4.32, 33.53], [3.22, 12.7, 33.29], [0.86, 2.12, 33.29], [0.4, 12.71, 31.52], [3.68, 2.13, 31.52], [1.41, 0.8, 31.27], [2.68, 4.33, 31.27], [5.49, 1.88, 29.77], [4.24, 12.47, 29.79], [0.94, 4.05, 29.45], [3.16, 0.54, 29.45], [3.99, 3.84, 27.83], [0.23, 0.5, 27.77], [2.62, 1.9, 27.47], [1.36, 12.48, 27.53], [4.2, 0.9, 25.93], [5.53, 4.36, 25.88], [3.46, 12.84, 26.4], [0.78, 2.09, 25.73]], "largest_force_eV_per_A": 0.053}, "notes_on_the_results": {"warnings": ["The crystals have begun to react or mix, and the values include that. These atoms have lost at least half of their shortest bonds to their own crystal, and are bonded to the other: 1 H of LiH (from Li to Zn).", "The comparison with measurements had no search of the whole zone, and took every spin–orbit shift from r²SCAN, so it doesn't test how the edges of ZnAs are found here."]}, "run_times": ["structure search with the learned potential PET-MAD and D3 (276 atoms): 351 s on 16 vCPUs (AMD EPYC).", "r²SCAN+rVV10 potentials and edges of a bulk crystal in our DFT code, 2 runs (2 to 16 atoms): 5 to 7 s each on 16 vCPUs (AMD EPYC).", "HSE06 band edges of a bulk crystal in our DFT code, 2 runs (2 to 16 atoms): 6 to 13 s each on 16 vCPUs (AMD EPYC, Intel Xeon).", "r²SCAN+rVV10 relaxation of a slab in our DFT code, 3 runs (96 to 276 atoms): 84 to 2,209 s each on 16 vCPUs (Intel Xeon).", "r²SCAN+rVV10 single point of a slab in our DFT code, 3 runs (96 to 276 atoms): 97 to 532 s each on 16 vCPUs (Intel Xeon).", "HSE06 band edges of LiH, at listed points and over the zone, in our DFT code (2 atoms): 6 s on 16 vCPUs (Intel Xeon).", "HSE06 band edges of ZnAs, at listed points and over the zone, in our DFT code (16 atoms): 15 s on 16 vCPUs (AMD EPYC)."]}